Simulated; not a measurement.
{"property": "nucleation of a metal on a surface: a small cluster, flat against heaped", "metal": "Ti", "atoms": 5, "substrate": "monolayer WS₂", "series": ["Ti clusters on monolayer WS₂, by the number of atoms", "Clusters of 5 atoms on monolayer WS₂, by the metal", "Clusters of 5 Ti atoms, by the substrate"], "slab": "It's one free-standing layer. Its cell has 48 atoms.", "method": "Plane-wave PAW DFT, with a dipole correction, a 2×2 k-mesh and 0.03 eV of Gaussian smearing, from which the energies are extrapolated to none. r²SCAN+rVV10 (cutoff 450 eV) chose the structures. PBEsol (420 eV) and rev-vdW-DF2 (420 eV) relaxed those again wherever they give a value, with no wider search. Each of these has its own lattice constant. In the DFT code each final energy had a search for lower electronic states with collinear spins, which doesn't try every magnetic order. There is no spin–orbit, zero-point or thermal term, and no vibrations were calculated. The free atom is in each method's lowest state, which needn't be the real atom's.", "search": "The learned potentials PET-MAD-S v1.6.0 and PET-OMat-S v1.0.0 (with D3) and a third one relaxed 470 random, grown and altered starts, and any that split or came within 4.3 Å of its periodic image was dropped. r²SCAN+rVV10 at 450 eV on a 1×1 k-mesh shifted off Γ began to relax 23 of their low structures, and went on with 7, of which 4 had the full settings. A potential also chose some of the relaxations' steps, but every structure here ends on DFT's own forces (at most 0.06 eV/Å, or 0.08 in the other relaxed methods).", "definitions": "A cluster is heaped if an atom sits on top of others, or stands over 1.2 Å above one and clearly further from the slab, so an upright one counts. Any other is called flat, and can be tilted, puckered or even three-dimensional. Either may be a saddle. One under which a bond of the slab has parted counts apart, as reacted. Reactions, alloying and defects weren't searched for. But for their difference, the energies are of the lower of flat and heaped, and a positive binding is a gain.", "known_errors": "This method missed our own marks against measurements. In r²SCAN+rVV10, dimers' binding on metals had a median error of 47% (0.09 eV; always guessing the measured median gives 34%), too strong in 6 of 14, with the right sign in 10 of 11 changes over 0.1 eV. Lone atoms' binding, nearly all on metals, had a median error of 26% (0.53 eV; always guessing the measured median gives 15%), too strong in 21 of 26, with the right sign in 48 of 62 changes over 0.1 eV. Whether the flat cluster of six is the lower gave the observed wetting in 50 of 59 pairs, and wrongly said 'wets' in 9 and 'does not wet' in 0, while guessing that metals alone are wetted gets 50. No nitride, silica or passivated face was among these. A search of twice the effort from another seed, on 25 random pairs of this sort, ended over 0.1 eV lower for 8 of 129 structures and as much higher for 1 (by at most 1.2 eV, or 11% of that one's binding against free atoms). It found 6 forms that the first hadn't, and missed 3. With a denser mesh (and a metal one layer thicker) or a wider sheet, the binding per atom of 12 clusters of four against free atoms moved by at most 0.09 eV (2%). Heaped less flat moved by at most 0.11 eV (10% of its mean size), but for one case whose new search missed the lowest heap, by 2.0 eV.", "doubts": ["Some of these results are doubtful; see the notes after them."], "energies_eV": {"heaped less flat, for the whole cluster (positive if flat is lower)": {"r²SCAN+rVV10": -0.05, "PBEsol": 0.37, "rev-vdW-DF2": 0.11}, "binding per atom, against lone adatoms": {"r²SCAN+rVV10": 1.32}, "binding of the last atom, against a lone adatom": {"r²SCAN+rVV10": 1.66}, "energy per atom over the bulk metal": {"r²SCAN+rVV10": 1.69, "PBEsol": 1.62, "rev-vdW-DF2": 1.65}, "binding per atom, against free atoms": {"r²SCAN+rVV10": 3.18, "PBEsol": 4.2, "rev-vdW-DF2": 3.74}, "binding against two clusters, of 3 and 2 atoms": {"r²SCAN+rVV10": 1.63}}, "agreement_on_the_sign": {"heaped less flat, for the whole cluster (positive if flat is lower)": "too close to tell, as a value is within 0.05 eV of zero", "binding per atom, against lone adatoms": "all 3 methods agree"}, "reacted_over_the_lowest_intact_in_r²SCAN+rVV10_eV": -1.81, "structures_in_r²SCAN+rVV10": {"surface_cell_ang": [[12.68, 0.0], [6.34, 10.98]], "flat": {"shape": "planar", "raised_atoms": 0, "distances_between_neighbours_ang": [2.71, 2.71, 2.83, 2.84, 2.93, 2.93, 3.19], "each_atom's_nearest_in_the_slab_ang": ["S 2.29, S 2.32, S 2.57", "S 2.28, S 2.28, S 2.55", "S 2.25, S 2.39, S 2.39", "S 2.28, S 2.28, S 2.55", "S 2.29, S 2.32, S 2.57"], "heights_over_the_clean_slab's_highest_atom_but_H_ang": [1.54, 1.54, 1.5, 1.54, 1.54], "largest_move_of_a_slab_atom_but_H_ang": 0.22, "bader_charge_e": 4.31, "atoms'_Hirshfeld_moments_muB": [-1.2, 0.8, 0.0, -0.8, 1.2], "moment_of_the_cell_muB": 0.0, "highest_filled_and_lowest_empty_level_on_the_mesh_from_the_vacuum_eV": [-3.52, -3.18], "binding_within_the_cluster_lifted_off_and_frozen_eV": 7.15, "binding_of_that_frozen_cluster_to_the_slab_eV": 8.71, "distance_to_its_periodic_image_ang": 6.8, "atoms_from_its_middle_ang": ["Ti 0.65 -3.01 0.01", "Ti 2.02 -0.67 0.01", "Ti -0.81 -0.47 -0.03", "Ti 0.43 2.09 0.01", "Ti -2.29 2.07 0.01"], "nearest_slab_atoms_ang": ["S 0.67 0.39 -1.50", "S 2.38 -2.45 -1.38", "S -0.93 3.28 -1.38", "S -1.04 -2.38 -1.45", "S -2.58 0.29 -1.45", "S 2.20 3.11 -1.52", "S 3.79 0.35 -1.52", "S -4.09 3.10 -1.49", "S 0.64 -5.10 -1.49", "W -2.50 2.19 -3.09", "W 0.65 -3.26 -3.09", "W -0.90 -0.52 -3.16", "W 2.21 -0.58 -3.14", "W 0.60 2.21 -3.14"]}, "heaped": {"shape": "three-dimensional", "raised_atoms": 1, "distances_between_neighbours_ang": [2.53, 2.54, 2.78, 2.78, 2.83, 2.83, 2.9, 3.0, 3.04], "each_atom's_nearest_in_the_slab_ang": ["S 2.28, S 2.32, S 2.47", "S 2.28, S 2.32, S 2.47", "S 3.70", "S 2.29, S 2.29, S 2.62", "S 2.34"], "heights_over_the_clean_slab's_highest_atom_but_H_ang": [1.49, 1.49, 3.57, 1.87], "largest_move_of_a_slab_atom_but_H_ang": 0.25, "bader_charge_e": 3.22, "atoms'_Hirshfeld_moments_muB": [0.4, 0.5, 2.0, 0.2, -1.4], "moment_of_the_cell_muB": 2.0, "highest_filled_and_lowest_empty_level_on_the_mesh_from_the_vacuum_eV": [-3.35, -3.04], "binding_within_the_cluster_lifted_off_and_frozen_eV": 9.22, "binding_of_that_frozen_cluster_to_the_slab_eV": 6.7, "distance_to_its_periodic_image_ang": 8.9, "atoms_from_its_middle_ang": ["Ti -1.45 0.01 -0.51", "Ti 1.45 0.01 -0.51", "Ti 0.00 -0.06 1.57", "Ti 0.00 -2.36 -0.42", "Ti 0.00 2.41 -0.13"], "nearest_slab_atoms_ang": ["S 0.00 0.98 -1.98", "S 1.74 -1.88 -1.82", "S -1.75 -1.88 -1.82", "S -3.17 0.93 -2.02", "S 3.16 0.93 -2.02", "S 0.00 -4.49 -1.94", "S 1.58 3.68 -1.97", "S -1.58 3.68 -1.98", "W -1.56 -0.02 -3.62", "W 1.56 -0.02 -3.62", "W 0.00 -2.63 -3.53"]}, "reacted": {"shape": "planar", "distances_between_neighbours_ang": [2.62, 2.74, 2.87, 2.91, 3.07], "each_atom's_nearest_in_the_slab_ang": ["S 2.28, S 2.43, S 2.53", "S 2.24, S 2.46, S 2.48", "S 2.35, S 2.40, S 2.43, S 2.57", "S 2.30, S 2.33, S 2.36", "S 2.58, S 2.67, W 2.74, S 2.76, W 2.78"], "heights_over_the_clean_slab's_highest_atom_but_H_ang": [1.49, 1.47, 1.5, 1.51, 0.52], "slab_bonds_parted": {"S–W": 3}, "largest_move_of_a_slab_atom_but_H_ang": 2.89, "bader_charge_e": 5.09, "atoms'_Hirshfeld_moments_muB": [1.2, 1.1, 1.8, 0.0, 0.5], "moment_of_the_cell_muB": 6.0, "highest_filled_and_lowest_empty_level_on_the_mesh_from_the_vacuum_eV": [-3.79, -3.48], "distance_to_its_periodic_image_ang": 6.8, "atoms_from_its_middle_ang": ["Ti 1.49 -2.40 0.19", "Ti -1.25 -2.26 0.17", "Ti 1.44 3.02 0.21", "Ti 0.21 0.21 0.22", "Ti -1.89 1.43 -0.78"], "nearest_slab_atoms_ang": ["S 0.14 -1.44 -1.39", "S -0.54 2.13 1.31", "S 0.07 4.00 -1.45", "S 1.76 1.16 -1.28", "S 1.75 -4.30 -1.30", "S -1.42 -4.24 -1.28", "S -2.98 -1.39 -1.37", "S 3.33 -1.50 -1.31", "S 3.29 3.99 -1.29", "S -4.49 1.27 -1.36", "W -3.00 0.36 -3.04", "S -2.98 3.90 -1.36", "W -1.46 3.04 -3.00", "W 0.10 0.40 -2.91", "W -1.46 -2.43 -2.95", "W 1.77 -2.44 -2.93", "W 1.73 3.09 -2.92"]}}, "lone_adatom": {"binding_against_the_free_atom_eV": {"r²SCAN+rVV10": 1.86}, "in_r²SCAN+rVV10": {"each_atom's_nearest_in_the_slab_ang": ["S 2.37, S 2.43, S 2.43"], "heights_over_the_clean_slab's_highest_atom_but_H_ang": [1.54], "largest_move_of_a_slab_atom_but_H_ang": 0.13, "bader_charge_e": 1.02, "atoms'_Hirshfeld_moments_muB": [2.4], "moment_of_the_cell_muB": 4.0, "highest_filled_and_lowest_empty_level_on_the_mesh_from_the_vacuum_eV": [-3.65, -3.34]}}, "free_atom's_unpaired_electrons": {"r²SCAN+rVV10": 4.0, "PBEsol": 4.0, "rev-vdW-DF2": 3.5, "HSE06+D3(BJ)": 2.0}, "bulk_metal_cohesive_energy_eV": {"r²SCAN+rVV10": 4.87, "PBEsol": 5.82, "rev-vdW-DF2": 5.38}, "clean_slab_in_r²SCAN+rVV10": {"band_edges_from_the_vacuum_on_a_3x3_mesh_through_Gamma_eV": [-5.95, -3.98]}, "other_runs": "Those of the lone adatom, the clean slab and the other references are in this pair's record of two atoms, and each smaller cluster's in its own.", "notes_on_the_results": {"doubts": ["The lone adatom is only metastable. A separate search found one that stretches or opens a bond of the surface, and is more strongly bound by 0.81 eV in r²SCAN+rVV10 (30% of its binding).", "With 2, 3 and 5 Ti a reacted structure lies lower in r²SCAN+rVV10, so the intact ones that the energies use are only metastable."]}, "run_times": ["relaxations with a learned potential, and not DFT, 5 runs (53 atoms): 1 to 17 s each on one shared H100.", "search for a cluster's structures on the learned potential PET-MAD-S v1.6.0 (53 atoms): 194 s on 8 vCPUs (AMD EPYC).", "search for a cluster's structures on the learned potential PET-OMat-S v1.0.0 (53 atoms): 200 s on 8 vCPUs (Intel Xeon).", "r²SCAN+rVV10 points of a first look at a cluster, in the DFT code, 11 runs (53 atoms): 64 to 292 s each on 8 vCPUs (AMD EPYC, Intel Xeon).", "r²SCAN+rVV10 points of a first look at a cluster (first steps chosen on PET-OMat-S v1.0.0, corrected to them), in the DFT code, 7 runs (53 atoms): 99 to 361 s each on 8 vCPUs (AMD EPYC, AMD EPYC 9755, Intel Xeon).", "r²SCAN+rVV10 points of a first look at a cluster (first steps chosen on PET-MAD-S v1.6.0, corrected to them), in the DFT code, 5 runs (53 atoms): 122 to 490 s each on 8 vCPUs (AMD EPYC, Intel Xeon).", "r²SCAN+rVV10 points that relax a cluster, in the DFT code, 3 runs (53 atoms): 137 to 840 s each on 8 vCPUs (AMD EPYC, Intel Xeon).", "r²SCAN+rVV10 points that relax a cluster (first steps chosen on PET-MAD-S v1.6.0, corrected to them), in the DFT code, 2 runs (53 atoms): 440 to 451 s each on 8 vCPUs (AMD EPYC 9755, Intel Xeon).", "r²SCAN+rVV10 points that relax a cluster (first steps chosen on PET-OMat-S v1.0.0, corrected to them), in the DFT code, 2 runs (53 atoms): 1,285 to 1,296 s each on 8 vCPUs (Intel Xeon).", "r²SCAN+rVV10 points that relax a cluster, with the search for lower states, in the DFT code, 2 runs (53 atoms): 1,260 to 1,488 s each on 16 vCPUs (AMD EPYC, AMD EPYC 9755).", "r²SCAN+rVV10 points that relax a cluster, with the search for lower states (first steps chosen on PET-OMat-S v1.0.0, corrected to them), in the DFT code (53 atoms): 745 s on 16 vCPUs (AMD EPYC).", "r²SCAN+rVV10 points that relax a cluster, with the search for lower states (first steps chosen on PET-MAD-S v1.6.0, corrected to them), in the DFT code (53 atoms): 1,492 s on 16 vCPUs (AMD EPYC).", "PBEsol points that relax a cluster, with the search for lower states, in the DFT code (53 atoms): 523 s on 16 vCPUs (AMD EPYC 9755).", "rev-vdW-DF2 points that relax a cluster, with the search for lower states, in the DFT code (53 atoms): 657 s on 16 vCPUs (Intel Xeon).", "r²SCAN+rVV10 single points of a cluster lifted off its slab, with the search for lower states, in the DFT code, 2 runs (5 atoms): 1,514 to 1,985 s each on 8 vCPUs (Intel Xeon).", "PBEsol points that relax a cluster, with the search for lower states (first steps chosen on PET-MAD-S v1.6.0, corrected to them), in the DFT code (53 atoms): 581 s on 16 vCPUs (AMD EPYC).", "rev-vdW-DF2 points that relax a cluster, with the search for lower states (first steps chosen on PET-MAD-S v1.6.0, corrected to them), in the DFT code (53 atoms): 930 s on 16 vCPUs (AMD EPYC)."]}